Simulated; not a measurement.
{"subject": "Segregation of Ti to the Σ3 (112)[1-10] symmetric tilt boundary of Rh (fcc)", "series": ["Guests at the Σ3 (112)[1-10] symmetric tilt boundary of Rh (fcc), in which the guest changes", "Ti at the grain boundaries of Rh (fcc), in which the boundary changes", "Ti at the Σ3 (112)[1-10] symmetric tilt boundary of fcc metals, in which the host changes"], "method": "Plane-wave PAW r²SCAN, at a cutoff of 450 eV, with no spin–orbit coupling, zero-point energy or entropy. The periodic cell has 128 sites and one guest for every 0.71 nm² of the boundary, 8.5 Å from its images. Its size is fixed, and its second boundary, whose atoms are held, is 12.6 Å away. The learned potential PET-MAD proposed forms at the boundary from 20 starts. r²SCAN relaxed 6 of those forms, mostly the likeliest to be lowest. The perfect crystal, in a cell of 108 sites, was searched likewise. The starts had the guest both on sites and in holes, and an atom that it replaces goes to the perfect crystal. One of the forms at the boundary came instead from our search for this guest's hops. A guest beside a vacancy wasn't tried, and a large one may lie lower there. Relaxations ran to 0.015 eV/Å, looser than the program's default, on 5 k-points with a Gaussian smearing of 0.25 eV. Each energy is a single point on 33 k-points, at a smearing of 0.15 eV, with a search for lower electronic states, extrapolated to no smearing. In those the program solves a few k-points and interpolates to the rest, which isn't its default, and the search's trials take a coarser mesh. The other cells' meshes are about as dense. The other methods are such single points on r²SCAN's lowest structures, scaled to their own volume of Rh: PBEsol (360 eV, lengths × 0.9943) and RPBE (360 eV, lengths × 1.0142). Neighbours are an element's atoms up to 1.25 times as far as its nearest. A segregation energy is a form's energy less that of the guest's lowest form in the perfect crystal, so a negative one means that the boundary binds it. Whether the guest would dissolve or precipitate isn't tested.", "known_errors": "In our tests on 14 cases in metals, twice the area moved the lowest segregation energy by 0.04 eV on average (6% of the mean size, and at most 0.20 eV), and the change in the work of separation by 0.05 eV on average (5% of the mean size, and at most 0.39 eV). Harder searches on other potentials found a form over 0.05 eV lower, in the bulk or at the boundary, in none of 40 random cases, and on the faces in 1 of 40.", "lab_check": "This sort missed its lab check, of segregation energies in metals. Differences between guests' enthalpies in one metal were off by 0.43 eV, or 139% of their measured size. The median of three of our higher-energy boundaries stood for a polycrystal. Ours is the lowest site's energy at 0 K, while a measurement is made hot, and averages over many sites.", "clean_boundary": {"method": "r²SCAN", "crystal": "fcc", "sigma": 3, "disorientation_deg": 60.0, "energy_J_m2": 0.969, "excess_volume_A": 0.21, "work_of_separation_J_m2": 4.25, "roomiest_hole_radius_A": 2.03, "roomiest_hole_radius_in_the_bulk_A": 1.9, "repeat_in_coincidence_cells": 1, "found_by": "A search of 2,551 trials on interatomic potentials, ranked by the learned PET-MAD, varied the grains' slide, the boundary's number of atoms and its repeat, at the crystal's composition. r²SCAN relaxed the lowest candidates, and this is the lowest of those that ended soundly, or the simplest that ties with it."}, "in_the_perfect_crystal": [{"form": "in place of Rh", "r²SCAN": {"site_without_the_guest": {"neighbours": "12 Rh at a mean 2.69 Å", "Voronoi_volume_A3": 13.7}, "guest_to_neighbours_A": {"Rh": [2.67, 2.68, 2.68, 2.68, 2.68, 2.68, 2.68, 2.68, 2.68, 2.68, 2.68, 2.68]}, "guest_Voronoi_volume_A3": 13.5, "largest_move_of_the_host_A": 0.03, "guest_Bader_charge_e": 1.55}}], "at_the_boundary": [{"form": "in place of Rh, 4.3 Å from the plane", "such_places_per_nm2": 11.31, "r²SCAN": {"site_without_the_guest": {"neighbours": "12 Rh at a mean 2.69 Å", "Voronoi_volume_A3": 13.8}, "guest_to_neighbours_A": {"Rh": [2.63, 2.63, 2.63, 2.67, 2.67, 2.68, 2.68, 2.71, 2.71, 2.73, 2.73, 2.75]}, "guest_Voronoi_volume_A3": 13.6, "largest_move_of_the_host_A": 0.03, "guest_Bader_charge_e": 1.56, "segregation_energy_eV": -0.1}}, {"form": "in place of Rh, 3.6 Å from the plane", "such_places_per_nm2": 11.31, "r²SCAN": {"site_without_the_guest": {"neighbours": "12 Rh at a mean 2.69 Å", "Voronoi_volume_A3": 13.7}, "guest_to_neighbours_A": {"Rh": [2.64, 2.64, 2.64, 2.65, 2.67, 2.67, 2.67, 2.69, 2.69, 2.7, 2.7, 2.76]}, "guest_Voronoi_volume_A3": 13.5, "largest_move_of_the_host_A": 0.04, "guest_Bader_charge_e": 1.55, "segregation_energy_eV": 0.06}}, {"form": "in place of Rh, 1.4 Å from the plane", "such_places_per_nm2": 11.31, "r²SCAN": {"site_without_the_guest": {"neighbours": "11 Rh at a mean 2.65 Å", "Voronoi_volume_A3": 13.8}, "guest_to_neighbours_A": {"Rh": [2.56, 2.56, 2.6, 2.6, 2.64, 2.67, 2.67, 2.7, 2.7, 2.71, 2.72]}, "guest_Voronoi_volume_A3": 13.8, "largest_move_of_the_host_A": 0.05, "guest_Bader_charge_e": 1.53, "segregation_energy_eV": 0.09}}, {"form": "in place of Rh, 2.8 Å from the plane (the tightest site)", "such_places_per_nm2": 11.31, "r²SCAN": {"site_without_the_guest": {"neighbours": "12 Rh at a mean 2.68 Å", "Voronoi_volume_A3": 13.6}, "guest_to_neighbours_A": {"Rh": [2.62, 2.63, 2.63, 2.65, 2.67, 2.67, 2.67, 2.67, 2.7, 2.7, 2.72, 2.72]}, "guest_Voronoi_volume_A3": 13.5, "largest_move_of_the_host_A": 0.04, "guest_Bader_charge_e": 1.54, "segregation_energy_eV": 0.11}}, {"form": "in place of Rh, 2.0 Å from the plane (the roomiest site)", "such_places_per_nm2": 11.31, "r²SCAN": {"site_without_the_guest": {"neighbours": "11 Rh at a mean 2.70 Å", "Voronoi_volume_A3": 14.8}, "guest_to_neighbours_A": {"Rh": [2.59, 2.67, 2.67, 2.67, 2.67, 2.69, 2.71, 2.71, 2.83, 2.83, 2.91]}, "guest_Voronoi_volume_A3": 15.1, "largest_move_of_the_host_A": 0.1, "guest_Bader_charge_e": 1.56, "segregation_energy_eV": 0.18}}, {"form": "in place of Rh, 0.5 Å from the plane", "such_places_per_nm2": 11.31, "r²SCAN": {"site_without_the_guest": {"neighbours": "10 Rh at a mean 2.65 Å", "Voronoi_volume_A3": 14.6}, "guest_to_neighbours_A": {"Rh": [2.55, 2.55, 2.64, 2.64, 2.68, 2.68, 2.68, 2.7, 2.7, 2.71]}, "guest_Voronoi_volume_A3": 14.6, "largest_move_of_the_host_A": 0.04, "guest_Bader_charge_e": 1.53, "segregation_energy_eV": 0.18}}], "lowest_form": {"segregation_energy_eV": {"r²SCAN": -0.1, "PBEsol": -0.09, "RPBE": -0.09}, "agreement": "The methods agree on the sign. In r²SCAN, PBEsol and RPBE the boundary binds the guest. They span 0.01 eV, or 10% of the largest."}, "cohesion": {"method": "The cell is parted at the weakest cut that was found for the clean boundary (others may be as weak) by 13 Å of vacuum, with a dipole correction, and relaxed. The change in the work of separation is the guest's energy on the faces less that in its lowest form at the boundary (Rice and Wang's measure), so a positive one strengthens it and a negative one embrittles it. This is ideal brittle parting, with no plasticity, and it matters only as far as the guest gathers there. r²SCAN relaxed 3 of the potential's forms on the faces.", "lab_check": "This sort passed its lab check, of the sign of a guest's effect on cohesion in metals. Most of those measurements are loose, and the size of the change is unchecked.", "with_the_guest_in_its_lowest_form_on_or_just_under_either_face": {"form": "in place of Rh, 2.1 Å beneath the outermost plane of a face", "r²SCAN": {"site_without_the_guest": {"neighbours": "12 Rh at a mean 2.67 Å", "Voronoi_volume_A3": 13.5}, "guest_to_neighbours_A": {"Rh": [2.53, 2.53, 2.6, 2.67, 2.67, 2.68, 2.68, 2.69, 2.71, 2.72, 2.74, 2.74]}, "guest_Voronoi_volume_A3": 13.3, "largest_move_of_the_host_A": 0.04, "guest_Bader_charge_e": 1.57, "change_in_work_function_eV": -0.05, "segregation_energy_eV": -0.3}, "change_in_work_of_separation_eV_per_guest": {"r²SCAN": -0.21, "PBEsol": -0.2, "RPBE": -0.19}, "at_this_coverage": {"r²SCAN": {"J_m2": -0.05, "percent_of_the_clean_work": -1.1}}, "agreement": "The methods agree on the sign. In r²SCAN, PBEsol and RPBE it lowers the work of separation of the boundary. They span 0.02 eV, or 10% of the largest."}, "with_the_guest_left_where_that_cut_finds_it": "That cut misses the guest, which stays 3.6 Å under a face."}, "structure": {"about": "The lowest form at the boundary, relaxed in r²SCAN, in Å, from the guest outwards. The boundary is normal to z.", "cell": [[5.375, 6.583, 0.0], [-5.375, 6.583, 0.0], [0.0, 0.0, 25.238]], "atoms": "Ti 0.00 0.00 0.00; Rh 1.34 -2.17 0.63; Rh -1.34 -2.17 0.63; Rh 0.00 2.19 1.46; Rh -2.67 0.01 -0.06; Rh 2.67 0.01 -0.06; Rh 1.36 0.04 2.31; Rh -1.36 0.04 2.31; Rh 1.34 2.19 -0.86; Rh -1.34 2.19 -0.86; Rh 1.34 0.01 -2.38; Rh -1.34 0.01 -2.38; Rh 0.00 -2.18 -1.67; Rh 0.00 -2.18 2.92; Rh 2.67 2.18 1.47; Rh -2.67 2.18 1.47; Rh -2.67 -2.17 -1.68; Rh 2.67 -2.17 -1.68; Rh 0.00 2.19 -3.18; Rh 2.69 -2.20 2.93; Rh -2.69 -2.20 2.93; Rh -1.34 2.27 3.75; Rh 1.34 2.27 3.75; Rh 0.00 -4.38 1.46; Rh 1.34 4.41 0.64; Rh -1.35 4.41 0.64; Rh 4.04 0.03 2.31; Rh -4.04 0.03 2.31; Rh 1.35 -4.38 -0.87; Rh -1.35 -4.38 -0.87; Rh 4.03 0.01 -2.39; Rh -4.03 0.01 -2.39; Rh 0.00 -0.01 -4.70; Rh 0.00 4.39 -1.67; Rh -2.69 2.20 -3.19; Rh 2.69 2.20 -3.19; Rh -1.34 -2.19 -4.01; Rh 1.34 -2.19 -4.01; Rh 1.34 -1.05 4.82; Rh -1.34 -1.05 4.82; Rh 0.00 4.40 2.94; Rh -2.70 0.00 -4.72; Rh 2.70 0.00 -4.72; Rh 0.00 -4.40 -3.20; Rh 0.00 1.09 5.62; Rh 1.35 -4.31 3.74; Rh -1.35 -4.31 3.74; Rh -1.35 4.39 -4.00; Rh 1.35 4.39 -4.00; Rh -1.34 2.20 -5.52; Rh 1.34 2.20 -5.52; Rh 2.69 1.09 5.62; Rh -2.69 1.09 5.62; Rh 4.03 -1.04 4.82; Rh -4.03 -1.04 4.82; Rh 0.00 -6.57 -0.05; Rh 0.00 -2.22 -6.37; Rh -1.34 0.01 -6.99; Rh 1.34 0.01 -6.99; Rh -1.34 -4.38 -5.53; Rh 1.34 -4.38 -5.53; Rh 0.00 -1.10 7.10; Rh 1.34 -3.27 6.25; Rh -1.35 -3.27 6.26; Rh -1.34 3.31 6.26; Rh 1.34 3.32 6.26; Rh -2.69 -2.22 -6.37; Rh 2.69 -2.22 -6.37; Rh 2.69 -1.10 7.10; Rh -2.69 -1.10 7.10; Rh 0.00 4.37 -6.37; Rh 0.00 -5.49 5.62; Rh -4.03 0.01 -6.99; Rh 4.03 0.01 -6.99; Rh 0.00 6.58 -4.70; Rh 0.00 2.13 -7.81; Rh 1.34 1.11 7.92; Rh -1.34 1.11 7.92; Rh -2.69 2.13 -7.81; Rh 2.69 2.13 -7.81; Rh 0.00 -1.16 -8.87; Rh 4.03 1.11 7.92; Rh -4.03 1.11 7.92; Rh 0.00 5.49 7.10; Rh 0.00 -4.45 -7.81; Rh 0.00 -3.29 8.62; Rh 0.00 3.30 8.62; Rh -2.69 -1.16 -8.87; Rh 2.69 -1.16 -8.87; Rh 1.34 -1.10 9.43; Rh -1.34 -1.10 9.43; Rh 2.69 -3.29 8.62; Rh -2.69 -3.29 8.62; Rh 0.00 1.09 10.23; Rh 4.03 -1.10 9.43; Rh -4.03 -1.10 9.43; Rh -1.34 -3.28 -9.69; Rh 1.34 -3.28 -9.69; Rh -1.34 3.30 -9.69; Rh 1.34 3.30 -9.69; Rh 0.00 1.08 -10.31; Rh 0.00 5.43 -8.87; Rh -2.69 1.09 10.23; Rh 2.69 1.09 10.23; Rh -2.69 1.08 -10.31; Rh 2.69 1.08 -10.31; Rh -1.34 -1.09 -11.16; Rh 1.34 -1.09 -11.16; Rh 1.34 -3.29 10.95; Rh -1.34 -3.29 10.95; Rh 1.34 3.30 10.95; Rh -1.34 3.30 10.95; Rh 0.00 -5.49 10.23; Rh 0.00 -5.51 -10.31; Rh 0.00 -1.09 11.75; Rh -4.03 -1.09 -11.16; Rh 4.03 -1.09 -11.16; Rh -2.69 -1.09 11.75; Rh 2.69 -1.09 11.75; Rh 0.00 3.28 -11.98; Rh 0.00 -3.30 -11.98; Rh 1.34 1.09 12.56; Rh -1.34 1.09 12.56; Rh -2.69 3.28 -11.98; Rh 2.69 3.28 -11.98; Rh 0.00 5.49 11.75; Rh -4.03 1.09 12.56; Rh 4.03 1.09 12.56"}, "run_times": ["relaxations with the learned potential PET-MAD, which propose the guest's sites, 3 runs (108 to 128 atoms): 81 to 171 s each on 16 vCPUs (AMD EPYC, Intel Xeon).", "r²SCAN relaxation, 12 runs (108 to 128 atoms): 90 to 613 s each on 8 vCPUs (AMD EPYC, AMD EPYC 9755, Intel Xeon).", "r²SCAN single point, with a search for lower electronic states, in the DFT code, 3 runs (108 to 128 atoms): 33 to 144 s each on one H200.", "PBEsol stresses of the perfect crystal, for its lattice, in the DFT code (1 atoms): 6 s on 16 vCPUs (AMD EPYC).", "PBEsol single point, with a search for lower electronic states, in the DFT code, 2 runs (108 atoms): 144 to 244 s each on 8 vCPUs (AMD EPYC).", "RPBE stresses of the perfect crystal, for its lattice, in the DFT code (1 atoms): 5 s on 16 vCPUs (AMD EPYC).", "RPBE single point, with a search for lower electronic states, in the DFT code, 2 runs (108 atoms): 247 to 356 s each on 8 vCPUs (AMD EPYC).", "r²SCAN single point, with a search for lower electronic states, in the DFT code, 6 runs (128 atoms): 897 to 2,852 s each on 16 vCPUs (AMD EPYC, Intel Xeon).", "r²SCAN single point, with a search for lower electronic states, in the DFT code, 3 runs (128 atoms): 45 to 187 s each on one H100.", "PBEsol single point, with a search for lower electronic states, in the DFT code, 3 runs (128 atoms): 28 to 30 s each on one H100.", "PBEsol single point, with a search for lower electronic states, in the DFT code (128 atoms): 25 s on one H200.", "RPBE single point, with a search for lower electronic states, in the DFT code, 3 runs (128 atoms): 32 to 37 s each on one H100.", "RPBE single point, with a search for lower electronic states, in the DFT code (128 atoms): 21 s on one H200.", "r²SCAN relaxation (128 atoms): 321 s on 16 vCPUs (AMD EPYC).", "r²SCAN relaxation, 4 runs (128 atoms): 16 to 21 s each on one H100.", "PBEsol single point, with a search for lower electronic states, in the DFT code (128 atoms): 897 s on 16 vCPUs (AMD EPYC).", "RPBE single point, with a search for lower electronic states, in the DFT code (128 atoms): 710 s on 16 vCPUs (Intel Xeon)."]}